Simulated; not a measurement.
{"film": "amorphous In–Ga–Zn oxide (In:Ga:Zn = 2:1:2)", "defect": "an added N₂ molecule", "series": "N₂ molecules in amorphous In–Ga–Zn oxide (In:Ga:Zn = 2:1:2), from site to site", "method": "Plane-wave PAW DFT in our DFT code, at the one k-point (¼, ¼, ¼) and at the film's own fixed lattice. r²SCAN found the structures, with the middle of a smooth cutoff at 330 eV in the searches and then at 540 eV. HSE06, DD-PBE0 and HISS are single points at those structures, at 510 eV. DD-PBE0 has 1/ε∞ = 0.265 of exact exchange, by the film's calculated ε∞, and HISS is a double range-separated hybrid. An even number of electrons was relaxed without spin, and then tested for a lower magnetic state in r²SCAN, but not in the hybrids. \"HSE06, relaxed\" is no single point, but has each structure converged again in HSE06. At each charge DFT relaxed starting structures about the site. Where a first round of those gave a form of the wanted sort, with an even number of electrons, a learned potential proposed more. The lowest form of that sort was taken, which needn't be the lowest in the cell. Where hops were searched, it then settled, step by step, into any lower minimum that it reaches with its charge kept, either over less than 0.2 eV or, if that minimum is no hop away, by a way no higher than its lowest hop. The film wasn't annealed about it. Only whole, neutral N₂ was searched. The first starts lay within about 3.5 Å of the chosen O, and were followed wherever they relaxed to. No dispersion correction was added, which would lower a molecule's energy in the film. Its turning and rattling are treated as harmonic vibrations, which is crude in a wide void. A formation energy counts from the free molecule at rest. The edges are from a 2×2×2 mesh through Γ. Electrons that spread over more than a quarter of the atoms are the band's, and give no value. Atoms' charges and spins, lengths and harmonic wavenumbers are r²SCAN's, the last with all but the defect's own atoms held. A free energy adds the ideal gases, those atoms' modes and an O₂'s spin states, less the chosen O's three modes for each O of the film that those atoms include or replace, and no other change in the film's vibrations or edges. To see whether the glass itself had relaxed, each of r²SCAN's forms was undone and relaxed, which can miss a gain. A form one hop away wasn't, and may include one. It's the end of a hop that was recorded, and others may end lower. In, Ga and Zn count as bonded to O, F or N within 2.65, 2.35 and 2.5 Å, and to Cl within 0.35 more. Two anions are bonded within 2.1 Å, or 2.3 with Cl. A metal's count of O leaves out an added O₂. Its bond to O is broken or made if it passes that length by 0.15 Å on both sides. Coordinates are in Å from the middle of the defect's anions, or from the O that has most of a lone hole, as are a form's distances to the chosen site and to other forms. The film's change leaves out any atom that is added or taken out, with its bonds.", "film's_making": "The film is modelled by 7 cubic, periodic and stoichiometric cells of 161 atoms, with no surface and no hydrogen of their own. A learned potential cooled each from a melt, at 10 K/ps from 1,900 to 700 K, at no pressure. 1 more of this film's cells was dropped for beginning to crystallise. r²SCAN relaxed the cells to zero pressure, though a cube keeps a shear stress of about 1 GPa, and aged them: it put a vacancy (neutral, and +2) or a proton at each O, or a hydride beside each metal atom, relaxed, undid that and relaxed again, and kept any form that was over 0.04 eV lower with no O–O or metal–metal bond. A wider search can still find lower ones. A sputtered or ALD film isn't made so, and its structure may differ.", "known_errors": "At 30 sites of ten such defects in three compositions, r²SCAN's search was repeated with up to twice the starts and other random shakes. Of their 55 forms, 51 kept their energy within 0.05 eV. The other four differed by 0.3 to 0.5 eV (20 to 35% of r²SCAN's mean gap), two each way, so a search can miss a lower form. In cells four times as large, relaxed again in r²SCAN at the lower cutoff and with no new search, 55 formation energies moved by 0.13 eV, and 39 levels by 0.12 (root mean squares; both about 9% of that gap). Those of charged added O, of two holes and of two trapped electrons moved by up to 0.5. At the same structures, 16 r²SCAN levels differed in VASP by 0.04 eV, and 47 formation energies by 0.08 (root mean squares; 3 and 6% of that gap).", "lab_check": "No energy or level of this defect in an amorphous film was compared with a measurement, so those and their trends with composition are unchecked.", "cell": {"atoms": "In28 Ga14 Zn28 O91", "side_Å": 12.69, "film's_density_g/cm³": 6.03}, "site": "cell 7, site 152, an O that was chosen beside its cell's widest void", "cell's_gap_eV": {"r²SCAN": 1.11, "HSE06": 2.23, "DD-PBE0": 3.07, "HISS": 3.14, "HSE06, relaxed": 2.27}, "charges": [{"charge": "0", "starting_structures": "27", "it_is": "an N₂ molecule", "bonds": ["N–N at 1.095 Å"], "its_anions": [{"atom": "N", "its_metals_(and_how_many_O_each_has)": "In at 2.59 Å (5 O)", "Bader_charge_e": -0.09}, {"atom": "N", "its_metals_(and_how_many_O_each_has)": "none", "Bader_charge_e": -0.01}], "from_the_chosen_site_Å": 2.35, "film's_change": {"furthest_move": "In by 0.63 Å", "move_over_0.5_Å": "1 In and 1 Zn", "bonds_broken": "1 In–O and 2 Zn–O", "bonds_made": "1 In–O"}, "atoms_within_3.5_Å_xyz": "N -0.37 0.38 0.13; N 0.37 -0.38 -0.13; O -1.64 -2.20 -0.36; O 1.89 0.17 -2.15; O 2.37 -0.16 1.81; O -0.08 2.68 -1.45; Zn 2.85 -1.07 0.25; O -0.34 0.29 3.03; In -1.47 1.91 1.91; Zn -2.46 -1.00 -1.59; O 0.41 2.64 1.72; Ga 1.06 -0.94 2.88; In -1.55 -2.41 1.62; Ga 1.16 1.87 -2.49; O 0.50 -2.52 2.11; Zn -1.90 2.30 -1.46; O -3.03 0.75 -1.18; O 2.38 2.44 -0.42", "its_own_atoms'_wavenumbers_cm⁻¹": [2369, 260, 226, 184, 164, 148], "formation_energy_eV": {"r²SCAN": 0.66, "HSE06": 0.95, "DD-PBE0": 0.9, "HISS": 0.61, "HSE06, relaxed": 0.94}, "to_add_for_a_free_energy_eV": {"against": "1 bar of N₂"}}], "note_on_the_runs": "A run of rough relaxations has up to four, with the time of all and the steps of the longest.", "run_times": ["rough r²SCAN relaxations of a search, in our DFT code, 8 runs (161 to 163 atoms): 207 to 976 s each on 4 vCPUs (AMD EPYC, Intel Xeon).", "relaxations with a learned potential, and not DFT (163 atoms): 9 s on one shared H100.", "r²SCAN relaxation and single point, in our DFT code, 2 runs (161 to 163 atoms): 139 to 162 s each on 8 vCPUs (AMD EPYC).", "single points in HSE06, DD-PBE0, HISS, with the search for lower states, in our DFT code (163 atoms): 44 s on one H100.", "HSE06 relaxation and single point, in our DFT code (163 atoms): 27 s on one H100.", "r²SCAN force constants by finite differences, in our DFT code, 2 runs (161 to 163 atoms): 150 to 395 s each on 8 vCPUs (AMD EPYC).", "the molecule N₂ in each method, with its modes, in our DFT code (2 atoms): 119 s on 8 vCPUs (AMD EPYC).", "rough r²SCAN relaxations of a search, in our DFT code (161 atoms): 15 s on one H100.", "r²SCAN relaxation and single point, in our DFT code (161 atoms): 20 s on one H200.", "single points in HSE06, DD-PBE0, HISS, with the search for lower states, in our DFT code (161 atoms): 41 s on one H200.", "HSE06 relaxation and single point, in our DFT code (161 atoms): 20 s on one H200.", "single points in r²SCAN, HSE06, DD-PBE0, HISS, with the search for lower states, in our DFT code (161 atoms): 128 s on one H200.", "single points in HSE06, with the search for lower states, in our DFT code (161 atoms): 36 s on one H200."]}